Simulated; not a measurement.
{"formula": "FrLuO2", "space_group": "P6_3/mmc", "property": "effective masses", "method": {"name": "r²SCAN without spin–orbit coupling or phonons, as the bare bands' conductivity masses, averaged over each edge's carriers at 300 K", "program": "The DFT code and BoltzTraP2 26.3.1", "known_error": "In our tests against HSE06 with spin–orbit coupling, r²SCAN's mean masses were 8% off for the electrons of 12 semiconductors and 13% off for the holes of nine, which were mostly too light."}, "notes": ["A carrier's mass is the harmonic mean over directions.", "The distance to the next band is the least at one k-point, among the states within 0.1 eV of the edge.", "Spin–orbit coupling on its heavy atoms can change the masses markedly.", "r²SCAN puts lutetium's filled 4f level too high, so it may form the valence top here or mix into it, where a real crystal's doesn't.", "The remaining notes are on the crystal's structure and ground state.", "Nearly all the compounds of Fr from which the hull is built are copies of like elements' compounds, so a missing competing phase is likelier than usual.", "The gap in r²SCAN is typically 20 to 30% too narrow, by our tests."], "structure": {"cell": {"a": 3.509, "c": 13.84}, "sites": [["Fr", "2c", "1/3", "2/3", 0.25], ["Lu", "2a", 0, 0, 0], ["O", "4f", "1/3", "2/3", 0.5786]], "relaxed_in": "r²SCAN", "starting_structure": "a guess, made by putting other elements into another crystal's structure, with its cell estimated from like compounds, by learned potentials and a fit to DFT's volumes"}, "values": {"electron_mass_mₑ": 0.4, "electron_masses_by_direction_mₑ": {"in the ab plane": 0.32, "along c": 0.81}, "electron_density_of_states_mass_mₑ": 1.1, "effective_density_of_conduction_states_at_300_K_per_cm3": 2.9e+19, "conduction_bottom_at": "M", "distance_to_the_next_conduction_band_eV": 0.28, "hole_mass_mₑ": 1.2, "hole_masses_by_direction_mₑ": {"in the ab plane": 2.4, "along c": 0.62}, "hole_density_of_states_mass_mₑ": 1.4, "effective_density_of_valence_states_at_300_K_per_cm3": 4.2e+19, "valence_top_at": "Γ", "distance_to_the_next_valence_band_eV": 0.18}, "ground_state": {"method": "r²SCAN", "program": "dft", "energy_above_hull_meV_per_atom": 63, "magnetic_order": "none"}, "notes_on_the_results": {"notes": ["The remaining notes are on the crystal's structure and ground state.", "An estimate puts this formula's other structure higher. It rests on a stored DFT result in the DFT code's r²SCAN."]}, "run_times": {"this_property": ["r²SCAN single point with band energies, 3 runs (8 atoms, 98 k-points): from 13 s (bands at 139 k-points) to 15 s (bands at 38 k-points) on 4 vCPUs, summing to 42 s.", "r²SCAN single point with band energies, 3 runs (8 atoms, 98 k-points): from 16 s (bands at 232 k-points) to 18 s (bands at 320 k-points) on 16 vCPUs (Intel Xeon), summing to 50 s.", "BoltzTraP2, band interpolation and Boltzmann transport (8 atoms, 8 bands, 545 irreducible k-points): 21 s on 4 vCPUs (AMD EPYC).", "Together these used 18 vCPU-minutes."]}}